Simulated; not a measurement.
{"title": "Ordered monolayers of R–PO(OH)₂ (R = 1H,1H,2H,2H-perfluorohexyl) on bare anatase TiO₂(101)", "method": "Plane-wave PAW DFT in VASP 6.6.1, at 0 K with no vibrations. rev-vdW-DF2 relaxed the structures, and r²SCAN+rVV10, optB88-vdW and BEEF-vdW are single points on those. The three vdW-DFs use VASP's recommended PAW datasets at 500 eV, and r²SCAN+rVV10 harder ones at 600 eV. The single points have real-space projectors, a dipole correction and on a metal a finer mesh of k-points than the relaxations. Smearing is Gaussian, of 0.15 eV on a metal and otherwise 0.03, and energies are extrapolated to none. At each density, rigid molecules with extended chains were packed from random starts, the learned potential PET-MAD-S with D3 relaxed and varied the best of those, and DFT relaxed the lowest few. The free molecule is the lowest of up to four conformers, with its chain extended. A second search on the potential began from the lowest arrangements of the heads and their protons that it had found with ethyl tails.", "known_errors": "This kind of calculation missed our marks against measured monolayers, each of which was compared at its measured density, or else at the one with the lowest energy per molecule. For 33 layers the change of work function was off by 0.5 to 0.6 eV (69 to 87%, by the functional), mostly too negative, which is about as poor as guessing one value. Only 8 of those were measured from a clean face, and there rev-vdW-DF2 was off by 0.4 eV (56%). The tilts of 22 were off by 23° (109%), mostly too large. The thicknesses of 13 were off by 18%, and the densities of 18 by 19%, both mostly too small. The energies are unchecked. A second, harder search of 55 random layers found a packing over 0.1 eV lower for 3 of them, by up to 0.3 eV (16%). It moved their changes of work function, which depend strongly on the packing, by about 0.14 eV (12%) on average, and by up to 1.6 eV. Finer k-points moved 16 layers' energies by at most 0.02 eV (0.3% on average). The layer is a perfect crystal with at most three molecules in its cell, on a flat face. So small a cell can space the heads unevenly, which overstates a layer's crowding. A real layer has disordered chains, domains and pinholes, and may rebuild the face, as thiolates do on Cu, Ag and Au by binding adatoms. The search started from the stated form of the head, with acidic protons free to move, so another form may be lower. No barrier to forming the layer, or to its falling apart, was calculated. The energies leave out the entropy that a gas loses on binding, and any solvent, so they don't by themselves say which density forms. ", "face": {"name": "bare anatase TiO₂(101)", "made": "The slab was cut from the bulk crystal, with 4 corrugated layers, of which the lowest is held. Its back is bare and relaxed. It keeps the lattice constants of r²SCAN+rVV10, and was relaxed again in each layer's own cell."}, "molecule": {"formula": "C₆H₆F₉O₃P", "smiles": "OP(=O)(O)CCC(F)(F)C(F)(F)C(F)(F)C(F)(F)F", "R": "1H,1H,2H,2H-perfluorohexyl"}, "equation": "R–PO(OH)₂ → RPO₃H* + H*", "notation": "* marks what is on the face, and a negative energy is downhill from the clean face and the gas. The H* is on one of the face's anions. A tilt is from the face's normal, and the thickness runs from the clean face's highest atom to each molecule's highest, both other than H, and is averaged over the cell's molecules. The change of work function is that of the vacuum level over the face, against that under the slab. It leaves out band bending.", "layers": [{"molecules_per_nm²": 3.45, "area_per_molecule_Å²": 29.0, "molecules_in_the_cell": 2, "k_points": "2×3", "energy_of_the_equation_per_molecule_eV": {"rev-vdW-DF2": -2.58, "r²SCAN+rVV10": -2.89, "optB88-vdW": -3.01, "BEEF-vdW": -2.21}, "energy_per_area_in_rev-vdW-DF2_eV_per_nm²": -8.9, "change_of_work_function_eV": {"rev-vdW-DF2": 0.44, "r²SCAN+rVV10": 0.51, "optB88-vdW": 0.46, "BEEF-vdW": 0.54}, "tilt_of_each_tail_degrees": [24, 42], "thickness_Å": 9.9, "gauche_bonds_within_the_cell's_tails": 0, "each_molecule's_bonds_to_the_face_Å": ["O–Ti 2.02, O–Ti 2.05", "O–Ti 1.94"], "packings_relaxed_with_the_potential": 480, "DFT's_other_packings_above_it_eV_per_molecule": [0.03, 0.12]}, {"molecules_per_nm²": 2.58, "area_per_molecule_Å²": 38.7, "molecules_in_the_cell": 1, "k_points": "3×3", "energy_of_the_equation_per_molecule_eV": {"rev-vdW-DF2": -2.64, "r²SCAN+rVV10": -3.03, "optB88-vdW": -3.06, "BEEF-vdW": -2.13}, "energy_per_area_in_rev-vdW-DF2_eV_per_nm²": -6.8, "change_of_work_function_eV": {"rev-vdW-DF2": -0.02, "r²SCAN+rVV10": 0.01, "optB88-vdW": -0.01, "BEEF-vdW": 0.05}, "tilt_of_each_tail_degrees": [57], "thickness_Å": 7.8, "gauche_bonds_within_the_cell's_tails": 0, "each_molecule's_bonds_to_the_face_Å": ["O–Ti 2.02, O–Ti 2.06"], "packings_relaxed_with_the_potential": 236, "DFT's_other_packings_above_it_eV_per_molecule": [0.02, 0.05]}, {"molecules_per_nm²": 2.07, "area_per_molecule_Å²": 48.4, "molecules_in_the_cell": 2, "k_points": "2×2", "energy_of_the_equation_per_molecule_eV": {"rev-vdW-DF2": -2.56, "r²SCAN+rVV10": -2.91, "optB88-vdW": -2.97, "BEEF-vdW": -2.1}, "energy_per_area_in_rev-vdW-DF2_eV_per_nm²": -5.3, "change_of_work_function_eV": {"rev-vdW-DF2": -0.15, "r²SCAN+rVV10": -0.12, "optB88-vdW": -0.15, "BEEF-vdW": -0.1}, "tilt_of_each_tail_degrees": [64, 75], "thickness_Å": 6.5, "gauche_bonds_within_the_cell's_tails": 0, "each_molecule's_bonds_to_the_face_Å": ["O–Ti 2.00, O–Ti 2.03", "O–Ti 1.98, O–Ti 2.02"], "packings_relaxed_with_the_potential": 480, "DFT's_other_packings_above_it_eV_per_molecule": [0.08, 0.09]}], "between_the_densities": {"molecules_per_nm²_with_the_lowest_energy_per_molecule": {"rev-vdW-DF2": 2.58, "r²SCAN+rVV10": 2.58, "optB88-vdW": 2.58, "BEEF-vdW": 3.45}, "one_density_is_within_0.05_eV_of_the_lowest_in_every_method": false, "energy_of_each_added_molecule_eV": {"from 2.07 to 2.58 per nm²": {"rev-vdW-DF2": -3.0, "r²SCAN+rVV10": -3.5, "optB88-vdW": -3.4, "BEEF-vdW": -2.3}, "from 2.58 to 3.45 per nm²": {"rev-vdW-DF2": -2.4, "r²SCAN+rVV10": -2.5, "optB88-vdW": -2.9, "BEEF-vdW": -2.5}}, "note": "An added molecule's energy is a small difference between two layers, which magnifies their errors several times."}, "structure_of_one_layer": {"molecules_per_nm²": 3.45, "cell_Å": [[-9.438, 5.124, 0.0], [-1.888, -5.124, 0.0], [0.0, 0.0, 42.0]], "atoms_Å": ["O -1.89 -3.60 1.00 held", "Ti -1.89 -2.00 1.88 held", "O -9.44 3.63 1.66 held", "O -1.89 -0.04 2.40 held", "Ti -1.89 -4.78 2.41 held", "O -1.89 -2.95 3.38 held", "O -9.44 5.03 4.49", "Ti -1.89 -3.49 5.33", "O -9.44 2.07 5.40", "O -1.89 -1.56 5.99", "Ti -9.45 3.93 6.11", "O -1.89 -4.49 6.90", "O -9.44 3.55 8.07", "Ti -1.89 -4.92 8.85", "O -9.45 0.62 8.97", "O -1.89 -3.01 9.53", "Ti -9.46 2.49 9.74", "O -9.48 4.32 10.46", "O -9.47 2.13 11.67", "Ti -9.45 3.95 12.44", "O -1.90 -0.72 12.51", "O -1.93 -4.40 13.32", "Ti -9.47 1.17 13.42", "O -9.43 2.91 14.03", "O -3.78 1.53 1.00 held", "Ti -5.66 -2.00 1.88 held", "O -3.78 -1.50 1.66 held", "O -5.66 -0.04 2.40 held", "Ti -3.78 0.34 2.41 held", "O -5.66 -2.95 3.38 held", "O -3.78 -0.09 4.48", "Ti -3.78 1.66 5.31", "O -3.78 -3.05 5.39", "O -5.67 -1.56 5.98", "Ti -3.77 -1.20 6.06", "O -3.78 0.64 6.88", "O -3.79 -1.57 8.04", "Ti -3.79 0.26 8.78", "O -1.90 0.63 8.93", "O -5.67 -3.02 9.58", "Ti -3.77 -2.65 9.64", "O -3.81 -0.80 10.38", "O -3.66 -2.94 11.62", "Ti -3.81 -1.06 12.25", "O -5.69 -0.75 12.45", "O -3.79 0.82 12.78", "Ti -1.90 1.12 13.22", "O -3.87 -2.12 13.96", "O -7.55 1.53 1.00 held", "Ti -7.55 3.12 1.88 held", "O -7.55 -1.50 1.66 held", "O -9.44 -0.04 2.40 held", "Ti -7.55 0.34 2.41 held", "O -7.55 2.17 3.38 held", "O -7.55 -0.09 4.48", "Ti -7.56 1.66 5.32", "O -5.67 2.07 5.40", "O -7.55 3.56 5.99", "Ti -7.56 -1.19 6.07", "O -7.57 0.64 6.89", "O -7.55 -1.56 8.05", "Ti -7.57 0.27 8.81", "O -5.67 0.66 8.91", "O -7.57 2.13 9.54", "Ti -5.67 2.50 9.65", "O -7.55 -0.77 10.41", "O -5.75 2.18 11.59", "Ti -7.63 -1.06 12.32", "O -9.48 -0.70 12.45", "O -7.55 0.71 13.19", "Ti -5.67 1.11 13.16", "O -5.72 2.91 13.92", "O -2.53 0.68 15.09", "P -3.86 0.82 15.84", "O -5.14 0.52 15.04", "O -3.90 2.32 16.39", "C -3.80 -0.31 17.24", "C -2.72 0.04 18.26", "C -2.66 -1.02 19.35", "F -3.93 -1.38 19.75", "F -2.06 -2.17 18.86", "C -1.88 -0.54 20.61", "F -0.58 -0.33 20.24", "F -2.41 0.66 20.99", "C -1.91 -1.48 21.86", "F -3.19 -1.58 22.31", "F -1.48 -2.73 21.49", "C -1.04 -1.01 23.06", "F -1.19 -1.90 24.07", "F 0.27 -0.95 22.73", "F -1.43 0.20 23.50", "H -4.81 2.75 16.48", "H -4.80 -0.31 17.70", "H -3.64 -1.32 16.82", "H -1.72 0.08 17.79", "H -2.93 1.02 18.72", "O -10.77 -1.28 16.43", "P -9.35 -0.58 16.39", "O -9.33 0.40 15.19", "O -8.20 -1.60 16.32", "C -9.28 0.37 17.91", "C -7.85 0.62 18.39", "C -7.86 1.41 19.68", "F -8.24 2.72 19.44", "F -8.78 0.89 20.56", "C -6.48 1.44 20.41", "F -6.10 0.14 20.64", "F -5.56 2.00 19.55", "C -6.42 2.21 21.77", "F -6.70 3.53 21.53", "F -7.36 1.70 22.62", "C -5.06 2.17 22.52", "F -5.16 2.93 23.64", "F -4.74 0.91 22.89", "F -4.07 2.67 21.76", "H -7.87 -1.93 14.88", "H -9.81 1.32 17.73", "H -9.85 -0.19 18.67", "H -7.34 -0.34 18.57", "H -7.27 1.19 17.64", "H -4.52 -1.92 14.67", "H -9.17 3.47 15.53"]}, "run_times": ["rev-vdW-DF2 relaxation of a molecule in VASP, with the learned potential PET-MAD-S choosing the steps, 4 runs (25 atoms): 534 to 1,368 s each on 32 vCPUs (AMD EPYC, Intel Xeon).", "single points of a molecule in VASP, in rev-vdW-DF2, optB88-vdW, BEEF-vdW (25 atoms): 725 s on 32 vCPUs (AMD EPYC).", "single points of a molecule in VASP, in r²SCAN+rVV10 (25 atoms): 370 s on 32 vCPUs (AMD EPYC).", "search over packings with the learned potential PET-MAD-S and D3, 20 runs (98 to 170 atoms): 902 to 2,639 s each on 32 vCPUs (AMD EPYC, Intel Xeon).", "rev-vdW-DF2 relaxation in VASP, with the learned potential PET-MAD-S choosing the steps, 15 runs (72 to 170 atoms): 449 to 6,222 s each on 32 vCPUs (AMD EPYC, Intel Xeon).", "single points in VASP, in rev-vdW-DF2, optB88-vdW, BEEF-vdW, 5 runs (72 to 170 atoms): 399 to 2,548 s each on 32 vCPUs (AMD EPYC, Intel Xeon).", "single points in VASP, in r²SCAN+rVV10, 6 runs (48 to 170 atoms): 958 to 4,029 s each on 32 vCPUs (AMD EPYC, Intel Xeon).", "single points in VASP, in rev-vdW-DF2, with spin, 3 runs (73 to 170 atoms): 543 to 2,349 s each on 32 vCPUs (AMD EPYC, Intel Xeon).", "search over packings with the learned potential PET-MAD-S and D3, 10 runs (61 to 73 atoms): 234 to 636 s each on 16 vCPUs (AMD EPYC, Intel Xeon).", "rev-vdW-DF2 relaxation in VASP, with the learned potential PET-MAD-S choosing the steps, 2 runs (48 atoms): 874 to 1,041 s each on 16 vCPUs (AMD EPYC, Intel Xeon).", "single points in VASP, in rev-vdW-DF2, optB88-vdW, BEEF-vdW (48 atoms): 665 s on 16 vCPUs (Intel Xeon)."]}